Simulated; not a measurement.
{"property": "nucleation of a metal on a surface: a small cluster, flat against heaped", "metal": "Ta", "atoms": 4, "substrate": "bare GaN(10-10)", "series": ["Ta clusters on bare GaN(10-10), by the number of atoms", "Clusters of 4 atoms on bare GaN(10-10), by the metal", "Clusters of 4 Ta atoms, by the substrate"], "slab": "The slab was cut from the bulk crystal, with 4 bilayers and a bare, relaxed back. The lowest 2 are held. Its cell has 96 atoms.", "method": "Plane-wave PAW DFT, with a dipole correction, a 2×2 k-mesh and 0.03 eV of Gaussian smearing, from which the energies are extrapolated to none. r²SCAN+rVV10 (cutoff 510 eV) chose the structures. PBEsol (510 eV) and rev-vdW-DF2 (510 eV) relaxed those again wherever they give a value, with no wider search. All are on r²SCAN+rVV10's lattice. HSE06+D3(BJ) (510 eV) gives single points on r²SCAN+rVV10's structures. In the DFT code each final energy had a search for lower electronic states with collinear spins, which doesn't try every magnetic order. There is no spin–orbit, zero-point or thermal term, and no vibrations were calculated. The free atom is in each method's lowest state, which needn't be the real atom's.", "search": "The learned potentials PET-MAD-S v1.6.0 and PET-OMat-S v1.0.0 (with D3) and a third one relaxed 450 random, grown and altered starts, and any that split or came within 4.3 Å of its periodic image was dropped. r²SCAN+rVV10 at 450 eV on a 1×1 k-mesh shifted off Γ began to relax 21 of their low structures, and went on with 6, of which 3 had the full settings. A potential also chose some of the relaxations' steps, but every structure here ends on DFT's own forces (at most 0.06 eV/Å, or 0.08 in the other relaxed methods).", "definitions": "A cluster is heaped if an atom sits on top of others, or stands over 1.2 Å above one and clearly further from the slab, so an upright one counts. Any other is called flat, and can be tilted, puckered or even three-dimensional. Either may be a saddle. One under which a bond of the slab has parted counts apart, as reacted. Reactions, alloying and defects weren't searched for. But for their difference, the energies are of the lower of flat and heaped, and a positive binding is a gain.", "known_errors": "This method missed our own marks against measurements. In r²SCAN+rVV10, dimers' binding on metals had a median error of 47% (0.09 eV; always guessing the measured median gives 34%), too strong in 6 of 14, with the right sign in 10 of 11 changes over 0.1 eV. Lone atoms' binding, nearly all on metals, had a median error of 26% (0.53 eV; always guessing the measured median gives 15%), too strong in 21 of 26, with the right sign in 48 of 62 changes over 0.1 eV. Whether the flat cluster of six is the lower gave the observed wetting in 50 of 59 pairs, and wrongly said 'wets' in 9 and 'does not wet' in 0, while guessing that metals alone are wetted gets 50. No nitride, silica or passivated face was among these. A search of twice the effort from another seed, on 25 random pairs of this sort, ended over 0.1 eV lower for 8 of 129 structures and as much higher for 1 (by at most 1.2 eV, or 11% of that one's binding against free atoms). It found 6 forms that the first hadn't, and missed 3. With a denser mesh (and a metal one layer thicker) or a wider sheet, the binding per atom of 12 clusters of four against free atoms moved by at most 0.09 eV (2%). Heaped less flat moved by at most 0.11 eV (10% of its mean size), but for one case whose new search missed the lowest heap, by 2.0 eV.", "doubts": ["Some of these results are doubtful; see the notes after them."], "note": "Its flat form's atoms differ in height by 1.1 Å, so that form isn't a level layer.", "energies_eV": {"heaped less flat, for the whole cluster (positive if flat is lower)": {"r²SCAN+rVV10": 2.05, "PBEsol": 1.71, "rev-vdW-DF2": 1.82, "HSE06+D3(BJ)": 2.16}, "binding per atom, against lone adatoms": {"r²SCAN+rVV10": 0.37, "PBEsol": 0.46, "rev-vdW-DF2": 0.26, "HSE06+D3(BJ)": 0.47}, "binding of the last atom, against a lone adatom": {"r²SCAN+rVV10": 1.24, "PBEsol": 1.34, "rev-vdW-DF2": 1.09}, "energy per atom over the bulk metal": {"r²SCAN+rVV10": 1.82, "PBEsol": 1.93, "rev-vdW-DF2": 1.72}, "binding per atom, against free atoms": {"r²SCAN+rVV10": 6.49, "PBEsol": 7.0, "rev-vdW-DF2": 6.54, "HSE06+D3(BJ)": 6.37}, "binding against two clusters, of 2 and 2 atoms": {"r²SCAN+rVV10": 2.56, "PBEsol": 2.73, "rev-vdW-DF2": 2.53, "HSE06+D3(BJ)": 2.87}}, "agreement_on_the_sign": {"heaped less flat, for the whole cluster (positive if flat is lower)": "all 4 methods agree", "binding per atom, against lone adatoms": "all 4 methods agree"}, "reacted_over_the_lowest_intact_in_r²SCAN+rVV10_eV": -1.93, "structures_in_r²SCAN+rVV10": {"surface_cell_ang": [[10.85, 0.0], [-4.94, 9.09]], "flat": {"shape": "three-dimensional", "raised_atoms": 0, "distances_between_neighbours_ang": [2.56, 2.65, 2.77, 2.77], "each_atom's_nearest_in_the_slab_ang": ["N 1.96, N 1.96", "N 1.88", "N 1.88", "Ga 2.75, Ga 2.75"], "heights_over_the_clean_slab's_highest_atom_but_H_ang": [1.36, 1.72, 1.72, 2.48], "largest_move_of_a_slab_atom_but_H_ang": 0.64, "bader_charge_e": 2.78, "atoms'_Hirshfeld_moments_muB": [1.2, 0.1, 0.1, 0.4], "moment_of_the_cell_muB": 2.0, "highest_filled_and_lowest_empty_level_on_the_mesh_from_the_vacuum_eV": [-3.73, -3.1], "binding_within_the_cluster_lifted_off_and_frozen_eV": 10.5, "binding_of_that_frozen_cluster_to_the_slab_eV": 15.44, "distance_to_its_periodic_image_ang": 5.8, "atoms_from_its_middle_ang": ["Ta -1.42 2.61 -0.46", "Ta -0.28 -2.16 -0.10", "Ta 1.97 -0.95 -0.10", "Ta -0.27 0.50 0.66"], "nearest_slab_atoms_ang": ["N 2.26 -0.89 -1.96", "N -0.49 -2.38 -1.96", "N -0.25 3.55 -1.72", "N -2.84 2.15 -1.72", "Ga -1.88 3.46 -2.90", "Ga 0.57 -4.31 -1.51", "Ga 3.31 -2.83 -1.51", "Ga 0.84 1.58 -1.61", "Ga -1.78 0.16 -1.61", "Ga 0.62 -1.13 -2.91", "Ga -2.24 -2.72 -2.70", "Ga 3.51 0.40 -2.70", "N -0.29 0.53 -2.85"]}, "heaped": {"shape": "three-dimensional", "raised_atoms": 1, "distances_between_neighbours_ang": [2.42, 2.47, 2.69, 2.69, 2.72, 2.72], "each_atom's_nearest_in_the_slab_ang": ["N 2.05", "N 2.05", "Ga 2.72, Ga 2.72", "Ga 4.48"], "heights_over_the_clean_slab's_highest_atom_but_H_ang": [2.01, 2.01, 2.21, 4.18], "largest_move_of_a_slab_atom_but_H_ang": 0.39, "bader_charge_e": 1.4, "atoms'_Hirshfeld_moments_muB": [0.5, 0.5, -0.1, 0.9], "moment_of_the_cell_muB": 2.0, "highest_filled_and_lowest_empty_level_on_the_mesh_from_the_vacuum_eV": [-3.72, -3.25], "binding_within_the_cluster_lifted_off_and_frozen_eV": 15.42, "binding_of_that_frozen_cluster_to_the_slab_eV": 8.47, "distance_to_its_periodic_image_ang": 8.0, "atoms_from_its_middle_ang": ["Ta -1.49 0.16 -0.59", "Ta 0.68 1.34 -0.59", "Ta 0.74 -1.37 -0.39", "Ta 0.07 -0.13 1.58"], "nearest_slab_atoms_ang": ["N 0.87 1.71 -2.60", "N -1.92 0.20 -2.60", "Ga 1.81 -0.09 -2.55", "Ga -0.91 -1.57 -2.55", "N 0.72 -1.34 -3.59", "Ga -0.81 1.49 -3.49"]}, "reacted": {"shape": "three-dimensional", "distances_between_neighbours_ang": [2.61, 2.67, 2.7, 2.87, 3.33], "each_atom's_nearest_in_the_slab_ang": ["N 1.89, N 1.93, N 2.11", "N 1.88", "N 1.89", "Ga 2.68, Ga 2.78"], "heights_over_the_clean_slab's_highest_atom_but_H_ang": [0.13, 1.76, 1.74, 2.52], "slab_bonds_parted": {"Ga–Ga": 3, "Ga–N": 3}, "largest_move_of_a_slab_atom_but_H_ang": 3.58, "bader_charge_e": 3.49, "atoms'_Hirshfeld_moments_muB": [0.0, 0.0, -0.3, 0.1], "moment_of_the_cell_muB": 0.0, "highest_filled_and_lowest_empty_level_on_the_mesh_from_the_vacuum_eV": [-3.81, -3.19], "distance_to_its_periodic_image_ang": 7.4, "atoms_from_its_middle_ang": ["Ta -1.71 0.91 -1.41", "Ta -0.23 -1.58 0.22", "Ta 2.06 -0.34 0.21", "Ta -0.12 1.01 0.98"], "nearest_slab_atoms_ang": ["N -0.51 -1.64 -1.63", "N -2.74 2.48 -1.64", "N 2.31 -0.32 -1.67", "N -0.22 1.15 -2.63", "N -3.03 -0.43 -2.35", "Ga -0.63 3.56 0.35", "Ga 3.35 -2.27 -1.23", "Ga 0.62 -3.77 -1.20", "Ga 0.91 2.26 -1.28", "Ga 0.70 -0.56 -2.63", "Ga -1.75 3.93 -2.46", "Ga -2.20 -2.19 -2.41", "Ga 3.56 0.95 -2.43", "Ga -0.56 1.73 -4.40", "Ga -4.54 2.39 -2.35", "Ga -3.33 0.17 -4.27"]}}, "states_in_HSE06+D3(BJ)": {"flat": {"moment_of_the_cell_muB": 2.0, "highest_filled_and_lowest_empty_level_on_the_mesh_from_the_vacuum_eV": [-3.84, -2.8]}, "heaped": {"moment_of_the_cell_muB": 2.0, "highest_filled_and_lowest_empty_level_on_the_mesh_from_the_vacuum_eV": [-3.72, -2.86]}, "clean slab": {"band_edges_from_the_vacuum_on_a_2x2_mesh_through_Gamma_eV": [-6.27, -3.46]}, "D3's_part_of_heaped_less_flat_which_can_jump_with_coordination_eV": 0.4}, "lone_adatom": {"binding_against_the_free_atom_eV": {"r²SCAN+rVV10": 6.12, "PBEsol": 6.54, "rev-vdW-DF2": 6.28, "HSE06+D3(BJ)": 5.9}, "in_r²SCAN+rVV10": {"each_atom's_nearest_in_the_slab_ang": ["N 1.92, N 1.92"], "heights_over_the_clean_slab's_highest_atom_but_H_ang": [1.23], "largest_move_of_a_slab_atom_but_H_ang": 0.78, "bader_charge_e": 1.57, "atoms'_Hirshfeld_moments_muB": [0.9], "moment_of_the_cell_muB": 1.0, "highest_filled_and_lowest_empty_level_on_the_mesh_from_the_vacuum_eV": [-4.69, -3.67]}}, "free_atom's_unpaired_electrons": {"r²SCAN+rVV10": 3.0, "PBEsol": 3.0, "rev-vdW-DF2": 3.0, "HSE06+D3(BJ)": 3.0}, "bulk_metal_cohesive_energy_eV": {"r²SCAN+rVV10": 8.3, "PBEsol": 8.93, "rev-vdW-DF2": 8.26}, "clean_slab_in_r²SCAN+rVV10": {"band_edges_from_the_vacuum_on_a_2x2_mesh_through_Gamma_eV": [-5.87, -3.91]}, "other_runs": "Those of the lone adatom, the clean slab and the other references are in this pair's record of two atoms, and each smaller cluster's in its own.", "notes_on_the_results": {"doubts": ["The lone adatom is only metastable. A separate search found one that stretches or opens a bond of the surface, and is more strongly bound by 1.36 eV in PBEsol (17% of its binding) and 1.48 eV in r²SCAN+rVV10 (20% of its binding).", "With 2, 3 and 4 Ta a reacted structure lies lower in r²SCAN+rVV10, so the intact ones that the energies use are only metastable."]}, "run_times": ["relaxations with a learned potential, and not DFT, 5 runs (100 atoms): 1 to 20 s each on one shared H100.", "search for a cluster's structures on the learned potential PET-MAD-S v1.6.0 (100 atoms): 760 s on 8 vCPUs (AMD EPYC).", "search for a cluster's structures on the learned potential PET-OMat-S v1.0.0 (100 atoms): 608 s on 8 vCPUs (AMD EPYC).", "r²SCAN+rVV10 points of a first look at a cluster, in the DFT code, 9 runs (100 atoms): 172 to 760 s each on 8 vCPUs (AMD EPYC, AMD EPYC 9755, Intel Xeon).", "r²SCAN+rVV10 points of a first look at a cluster (first steps chosen on PET-MAD-S v1.6.0, corrected to them), in the DFT code, 7 runs (100 atoms): 259 to 869 s each on 8 vCPUs (AMD EPYC, AMD EPYC 9755, Intel Xeon).", "r²SCAN+rVV10 points of a first look at a cluster (first steps chosen on PET-OMat-S v1.0.0, corrected to them), in the DFT code, 5 runs (100 atoms): 247 to 493 s each on 8 vCPUs (AMD EPYC, AMD EPYC 9755, Intel Xeon).", "r²SCAN+rVV10 points that relax a cluster, in the DFT code, 3 runs (100 atoms): 160 to 474 s each on 8 vCPUs (AMD EPYC, AMD EPYC 9755).", "r²SCAN+rVV10 points that relax a cluster (first steps chosen on PET-OMat-S v1.0.0, corrected to them), in the DFT code, 3 runs (100 atoms): 258 to 720 s each on 8 vCPUs (AMD EPYC, Intel Xeon).", "r²SCAN+rVV10 points that relax a cluster, with the search for lower states, in the DFT code, 2 runs (100 atoms): 387 to 1,089 s each on 16 vCPUs (AMD EPYC).", "r²SCAN+rVV10 points that relax a cluster, with the search for lower states (first steps chosen on PET-OMat-S v1.0.0, corrected to them), in the DFT code (100 atoms): 562 s on 16 vCPUs (AMD EPYC).", "PBEsol points that relax a cluster, with the search for lower states, in the DFT code, 2 runs (100 atoms): 470 to 756 s each on 16 vCPUs (Intel Xeon).", "rev-vdW-DF2 points that relax a cluster, with the search for lower states, in the DFT code, 2 runs (100 atoms): 279 to 397 s each on 16 vCPUs (AMD EPYC).", "HSE06+D3(BJ) single point of a cluster on its slab, with the search for lower states, in the DFT code, 2 runs (100 atoms): 1,830 to 4,747 s each on 32 vCPUs (AMD EPYC 9755, Intel Xeon).", "r²SCAN+rVV10 single points of a cluster lifted off its slab, with the search for lower states, in the DFT code, 2 runs (4 atoms): 249 to 1,002 s each on 8 vCPUs (AMD EPYC 9755, Intel Xeon)."]}